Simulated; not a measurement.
{"series": "A monolayer of Ga₂S₃, of α-In₂Se₃'s type", "what_changes": "the vertical field", "about": "These values are gathered from the members' own records, and the series may have further members that aren't given here. A pair of members is compared in the methods that have both. The methods disagree on it if two put it in opposite orders, each by more than any stated margin, and it's otherwise too close to tell if one is within that margin. Signs are counted likewise. A percentage is null where the mean size is within the margin. Agreement between methods doesn't show that they're right.", "quantities": [{"quantity": "the gap in the polar form, in eV", "methods_and_checks": ["Plane-wave PAW DFT in VASP, for free-standing layers with static nuclei, each in its method's own structure. Any values in HSE06 or the RPA are instead single points on the r²SCAN+rVV10 structures. Each layer's type of structure is assumed, and it may never have been made in that form. A step is the electrostatic potential in the vacuum above less that below. The top of the reversal is the highest point of the path by which every cell reverses at once, with the lattice held and with no field or carriers. Its mirror image is then as high, and a path through a symmetric midway form crosses both. The response to a field wasn't checked against measurements. The atoms are held."], "members": [{"member": "−2 V/nm", "r²SCAN+rVV10": 2.204, "PBEsol": 1.784, "LDA": 1.71, "HSE06": 2.787}, {"member": "−1 V/nm", "r²SCAN+rVV10": 2.193, "PBEsol": 1.773, "LDA": 1.699}, {"member": "−0.4 V/nm", "r²SCAN+rVV10": 2.185, "PBEsol": 1.764, "LDA": 1.692}, {"member": "0 V/nm", "r²SCAN+rVV10": 2.18, "PBEsol": 1.75, "LDA": 1.687, "HSE06": 2.755}, {"member": "+0.4 V/nm", "r²SCAN+rVV10": 2.174, "PBEsol": 1.737, "LDA": 1.682}, {"member": "+1 V/nm", "r²SCAN+rVV10": 2.165, "PBEsol": 1.717, "LDA": 1.673}, {"member": "+2 V/nm", "r²SCAN+rVV10": 2.148, "PBEsol": 1.683, "LDA": 1.658, "HSE06": 2.696}], "agreement": {"margin": 0.003, "all methods": {"on_each_member's_sign": {"agree": 7, "disagree": 0}, "on_each_pair's_order": {"agree": 21, "disagree": 0}}, "PBEsol against r²SCAN+rVV10": {"on_each_member's_sign": {"agree": 7, "disagree": 0}, "on_each_pair's_order": {"agree": 21, "disagree": 0}, "mean_difference": -0.434, "mean_absolute_difference_as_percent_of_the_mean_size": 19.9, "mean_absolute_difference_in_changes_between_members_as_percent_of_their_mean_size": 88.1}, "LDA against r²SCAN+rVV10": {"on_each_member's_sign": {"agree": 7, "disagree": 0}, "on_each_pair's_order": {"agree": 21, "disagree": 0}, "mean_difference": -0.493, "mean_absolute_difference_as_percent_of_the_mean_size": 22.6, "mean_absolute_difference_in_changes_between_members_as_percent_of_their_mean_size": 7.2}, "HSE06 against r²SCAN+rVV10": {"on_each_member's_sign": {"agree": 3, "disagree": 0}, "on_each_pair's_order": {"agree": 3, "disagree": 0}, "mean_difference": 0.569, "mean_absolute_difference_as_percent_of_the_mean_size": 26.1, "mean_absolute_difference_in_changes_between_members_as_percent_of_their_mean_size": 62.5}}}, {"quantity": "the energy of the top of the reversal over the polar form, in meV per cell", "methods_and_checks": ["Plane-wave PAW DFT in VASP, for free-standing layers with static nuclei, each in its method's own structure. Any values in HSE06 or the RPA are instead single points on the r²SCAN+rVV10 structures. Each layer's type of structure is assumed, and it may never have been made in that form. A step is the electrostatic potential in the vacuum above less that below. The top of the reversal is the highest point of the path by which every cell reverses at once, with the lattice held and with no field or carriers. Its mirror image is then as high, and a path through a symmetric midway form crosses both. The response to a field wasn't checked against measurements. The atoms are held."], "members": [{"member": "−2 V/nm", "r²SCAN+rVV10": 108.61, "PBEsol": 138.1, "LDA": 146.35}, {"member": "−1 V/nm", "r²SCAN+rVV10": 100.48, "PBEsol": 129.01, "LDA": 137.06}, {"member": "−0.4 V/nm", "r²SCAN+rVV10": 95.59, "PBEsol": 123.55, "LDA": 131.53}, {"member": "0 V/nm", "r²SCAN+rVV10": 92.32, "PBEsol": 119.91, "LDA": 127.86}, {"member": "+0.4 V/nm", "r²SCAN+rVV10": 89.05, "PBEsol": 116.27, "LDA": 124.2}, {"member": "+1 V/nm", "r²SCAN+rVV10": 84.13, "PBEsol": 110.81, "LDA": 118.74}, {"member": "+2 V/nm", "r²SCAN+rVV10": 75.91, "PBEsol": 101.71, "LDA": 109.71}], "agreement": {"margin": 0.05, "all methods": {"on_each_member's_sign": {"agree": 7, "disagree": 0}, "on_each_pair's_order": {"agree": 21, "disagree": 0}}, "PBEsol against r²SCAN+rVV10": {"on_each_member's_sign": {"agree": 7, "disagree": 0}, "on_each_pair's_order": {"agree": 21, "disagree": 0}, "mean_difference": 27.6, "mean_absolute_difference_as_percent_of_the_mean_size": 29.9, "mean_absolute_difference_in_changes_between_members_as_percent_of_their_mean_size": 11.3}, "LDA against r²SCAN+rVV10": {"on_each_member's_sign": {"agree": 7, "disagree": 0}, "on_each_pair's_order": {"agree": 21, "disagree": 0}, "mean_difference": 35.6, "mean_absolute_difference_as_percent_of_the_mean_size": 38.6, "mean_absolute_difference_in_changes_between_members_as_percent_of_their_mean_size": 12.1}}}, {"quantity": "the energy of the mirror image of the reversal's top over the polar form, in meV per cell", "methods_and_checks": ["Plane-wave PAW DFT in VASP, for free-standing layers with static nuclei, each in its method's own structure. Any values in HSE06 or the RPA are instead single points on the r²SCAN+rVV10 structures. Each layer's type of structure is assumed, and it may never have been made in that form. A step is the electrostatic potential in the vacuum above less that below. The top of the reversal is the highest point of the path by which every cell reverses at once, with the lattice held and with no field or carriers. Its mirror image is then as high, and a path through a symmetric midway form crosses both. The response to a field wasn't checked against measurements. The atoms are held."], "members": [{"member": "−2 V/nm", "r²SCAN+rVV10": 115.38, "PBEsol": 138.1, "LDA": 146.35}, {"member": "−1 V/nm", "r²SCAN+rVV10": 103.86, "PBEsol": 129.01, "LDA": 137.06}, {"member": "−0.4 V/nm", "r²SCAN+rVV10": 96.94, "PBEsol": 123.55, "LDA": 131.53}, {"member": "0 V/nm", "r²SCAN+rVV10": 92.32, "PBEsol": 119.91, "LDA": 127.86}, {"member": "+0.4 V/nm", "r²SCAN+rVV10": 87.69, "PBEsol": 116.27, "LDA": 124.2}, {"member": "+1 V/nm", "r²SCAN+rVV10": 80.75, "PBEsol": 110.81, "LDA": 118.74}, {"member": "+2 V/nm", "r²SCAN+rVV10": 69.15, "PBEsol": 101.71, "LDA": 109.71}], "agreement": {"margin": 0.05, "all methods": {"on_each_member's_sign": {"agree": 7, "disagree": 0}, "on_each_pair's_order": {"agree": 21, "disagree": 0}}, "PBEsol against r²SCAN+rVV10": {"on_each_member's_sign": {"agree": 7, "disagree": 0}, "on_each_pair's_order": {"agree": 21, "disagree": 0}, "mean_difference": 27.6, "mean_absolute_difference_as_percent_of_the_mean_size": 29.9, "mean_absolute_difference_in_changes_between_members_as_percent_of_their_mean_size": 21.3}, "LDA against r²SCAN+rVV10": {"on_each_member's_sign": {"agree": 7, "disagree": 0}, "on_each_pair's_order": {"agree": 21, "disagree": 0}, "mean_difference": 35.6, "mean_absolute_difference_as_percent_of_the_mean_size": 38.6, "mean_absolute_difference_in_changes_between_members_as_percent_of_their_mean_size": 20.7}}}]}